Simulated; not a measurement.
{"series": "The size of a vacancy of O in crystals with a gap, at the charge -1", "what_changes": "the host", "about": "These values are gathered from the members' own records, and the series may have further members that aren't given here. A pair of members is compared in the methods that have both. The methods disagree on it if two put it in opposite orders, each by more than any stated margin, and it's otherwise too close to tell if one is within that margin. Signs are counted likewise. A percentage is null where the mean size is within the margin. Agreement between methods doesn't show that they're right.", "quantities": [{"quantity": "the relaxation volume with the Fermi level tied to the valence band's edge, in Å³", "methods_and_checks": ["Plane-wave PAW DFT, from supercells' stresses, with each method on its own lattice. Against measurements, and as a share of their mean size, HSE06 missed the volumes of 12 dopants in Si, Ge, GaAs and diamond by 20% on average, the pressure shifts of 16 levels in Si, Ge, GaAs and InP by 19%, and the traceless dipoles of 6 defects in Si and diamond by 26%, with every clear sign right. Most of those levels' shifts are largely the band's own. No other host was checked, and so no oxide or nitride."], "members": [{"member": "orthorhombic Si2N2O", "HSE06": -5.7, "DD-r²SCAN": -5.3, "r²SCAN": -4.3}, {"member": "zircon-type ZrSiO4", "HSE06": 0.3, "DD-r²SCAN": 0.5, "r²SCAN": -0.1}, {"member": "θ-Al2O3", "HSE06": 1.1, "DD-r²SCAN": 0.9, "r²SCAN": 1.2}], "agreement": {"margin": 0.7, "all methods": {"on_each_member's_sign": {"agree": 2, "disagree": 0, "too_close_to_tell": 1}, "on_each_pair's_order": {"agree": 2, "disagree": 0, "too_close_to_tell": 1}}, "DD-r²SCAN against HSE06": {"on_each_member's_sign": {"agree": 2, "disagree": 0, "too_close_to_tell": 1}, "on_each_pair's_order": {"agree": 2, "disagree": 0, "too_close_to_tell": 1}, "mean_difference": 0.133, "mean_absolute_difference_as_percent_of_the_mean_size": 11.3, "mean_absolute_difference_in_changes_between_members_as_percent_of_their_mean_size": 8.8}, "r²SCAN against HSE06": {"on_each_member's_sign": {"agree": 2, "disagree": 0, "too_close_to_tell": 1}, "on_each_pair's_order": {"agree": 3, "disagree": 0}, "mean_difference": 0.367, "mean_absolute_difference_as_percent_of_the_mean_size": 26.8, "mean_absolute_difference_in_changes_between_members_as_percent_of_their_mean_size": 26.5}}}]}